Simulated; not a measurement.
{"reaction": "AlF3 + GeH2 → Al(GeH2F)F2", "what": "Insertion in the gas: GeH2 inserts into the Al–F bond.", "about": "One reaction of two uncharged molecules in the gas. The first is a precursor for atomic layer or chemical vapour deposition, a fragment of one or the product of its earlier exchanges, and the other a co-reactant, etchant, by-product or radical that it may meet. Such reactions run where doses overlap, and are only analogues of those on a surface. The reaction was listed by rule, so the same pair may react faster in another way, and its molecules may never have been made. Each is taken as a monomer, though some, such as BH3 and many of Al's, dimerise. Formulas show which atoms are joined, and no multiple bonds.", "method": {"program": "PySCF 2.15.1, in Gaussian basis sets with density fitting. Elements beyond Kr have scalar-relativistic core potentials, and lighter ones no relativity.", "search": "The learned potential OrbMol-v2 searched each molecule's shapes, conformers and spins. It sought the path from random guesses with the bonds half made, and by drawing the free molecules together, and followed each saddle down on both sides. Isomers of one complex are taken to interconvert freely.", "structures": "The lowest few forms of each molecule and the lowest path's saddles were relaxed in ωB97X-D3(BJ), in def2-TZVP with def2-SVP on C and H. So were that path's intermediates, and the reactants' complex and the deepest one where the potential binds them by over 34 kJ/mol, in one whole spin. That functional also gave the harmonic vibrations (by finite differences), the dipoles, the Mayer bond orders and the Hirshfeld charges, whose free atoms are spherical, spin-restricted Hartree–Fock ones.", "energies": "Single points on those structures in def2-TZVPD, with no counterpoise correction. ωB97M-V is the main method, and each molecule has the spin that is lowest in it. Open shells are unrestricted, and so is a singlet saddle, pair's complex or molecule with a partly filled d shell, where ωB97X-D3(BJ) finds that lower. Those states were tested for stability only in that functional, from which the others start. The d⁰ molecules of Cr, Ru and Os were tested too, unless a doubt says otherwise, but are taken as open shells only where all four functionals prefer that by 8 kJ/mol or more, since exact exchange favours it. Other singlet molecules are restricted and untested. r²SCAN has no exact exchange, and usually puts barriers too low. Spin–orbit coupling is left out, but for the levels of free O, OH and halogen atoms, which are from separate first-order PBE0 runs in our DFT code.", "CCSD(T)": "On restricted Hartree–Fock orbitals with a frozen core, in def2-TZVPP, plus MP2's change on going to def2-QZVPP. It isn't extrapolated to a complete basis. Transition metals' outer s and p shells, and the d shells of Ga to Br and In to I, are correlated in these valence bases with no counterpoise correction, which overbinds their saddles and complexes (by up to 26 kJ/mol, or 39%, in a few tests in MP2).", "thermal_terms": "Ideal gases at 1 bar, of rigid rotors with unscaled harmonic vibrations, each in one conformer. The entropy of modes under about 100 cm⁻¹ is damped by Grimme's formula. All the methods share these terms.", "rates": "Transition-state theory from the free reactants over each saddle, with Eckart's tunnelling. That is in series with their meeting, as hard spheres 5 Å across, and with the products' parting, by detailed balance with such a meeting (or for a single product, with its falling apart at kT/h). They're forward rates, in the limit of high pressure, with any complex in a steady state. An error of 10 kJ/mol changes one eightfold at 300 °C. The shared entropies' error can be tenfold too, and isn't in the spread."}, "known_errors": ["Against measurements on small molecules, ωB97M-V missed three of our five marks. Its reaction enthalpies are off by 7 kJ/mol on average (8%) in 27 cases with no transition metal, which passed, and by 20 (24%) in 14 with one, which missed. Its 16 rates of abstraction are off threefold on average, which passed. Its 12 other rates are off twentyfold, and their changes between like cases by 106%, which missed. The worst are its only two of transition metals: Ti(NMe2)4 with NH3 is ten million times too slow, for no known reason, and Fe(CO)4 with H2, which changes spin, 20,000 times too fast. Its 20 activation energies are off by 7 kJ/mol (42%), which missed. In that order CCSD(T), which lacks that Ti case, is off by 6%, 16%, elevenfold, eightfold and 21%. Four more cases have no calculated rate. Nearly all the rates are of silanes and germanes, and none is of Mo, W, Ru, Rh or Ir, nor of an exchange between centres, a silylation, an addition to an oxo or a transfer of O.", "In 47 random cases with a rate, most of them small, a separate search from other random starts gave one over ten times higher in 1 (2%), by 300,000 times, and over ten times lower in 2.", "DFT refines only the potential's lowest saddle for a stage, unless that fails. "], "molecules": {"AlF3": {"spin": "singlet", "reacting_bonds": ["Al–F 1.64 Å, order 1.15"], "charges_e": ["Al +0.86"], "dipole_D": 0.0, "symmetry_number": 6}, "GeH2": {"spin": "singlet", "dipole_D": 0.05, "symmetry_number": 2}, "Al(GeH2F)F2": {"spin": "singlet", "reacting_bonds": ["Al–Ge 2.45 Å, order 0.94", "Ge–F 1.75 Å, order 0.89"], "charges_e": ["Al +0.65", "Ge +0.29"], "dipole_D": 1.98, "symmetry_number": 1}}, "the_parted_bond_in_the_product": "Al–F 3.40 Å, order 0.03", "reaction_enthalpy_at_298_K_kJ_mol": {"ωB97M-V": -57.7, "PW6B95-D3(BJ)": -64.2, "PBE0-D3(BJ)": -80.0, "r²SCAN-D4": -78.9, "CCSD(T)": -57.4, "range": "22.6 kJ/mol, 33% of their mean size", "signs": "agree"}, "of_which_zero_point_kJ_mol": 13.3, "reaction_entropy_at_298_K_J_mol_K": -121.7, "ωB97M-V_reaction_free_energy_at_1_bar_kJ_mol": {"100 °C": -11.7, "200 °C": 1.2, "300 °C": 14.1, "400 °C": 26.9}, "paths": [{"whole_spin": "singlet", "tries": 192, "path": "The lowest found. A lower one may exist.", "stages": [{"no_barrier": "On the potential the free reactants can fall together into an intermediate with both the old and the new bonds with no barrier. ωB97X-D3(BJ) single points at 19 places on that approach, from +0 to -137 kJ/mol over those molecules in their lowest spins, show none over 4 kJ/mol, though one between two of them wouldn't show, and that functional and basis tend to bind more than ωB97M-V does."}, {"saddle_between": "an intermediate with both the old and the new bonds and the product, by descents in DFT", "imaginary_mode_cm-1": "151i", "enthalpy_over_the_free_reactants_at_298_K_kJ_mol": {"ωB97M-V": -47.4, "PW6B95-D3(BJ)": -53.2, "PBE0-D3(BJ)": -66.4, "r²SCAN-D4": -69.0, "CCSD(T)": -43.5, "range": "25.5 kJ/mol, 46% of their mean size", "signs": "agree"}, "of_which_zero_point_kJ_mol": 12.4, "entropy_at_298_K_J_mol_K": -148.9, "parting": ["Al–F 2.53 Å, order 0.15"], "forming": ["Al–Ge 2.39 Å, order 0.93", "Ge–F 1.82 Å, order 0.73"], "charge_on_the_first_reactants_atoms_e": -0.2, "structure_Å": "Al 0.00 0.00 0.00; F 1.52 -0.54 0.33; F -0.29 1.62 0.02; F -1.64 -1.16 1.53; Ge -1.80 -1.54 -0.24; H -3.24 -1.15 -0.63; H -1.64 -3.06 -0.36"}], "lowest_complexes_found": [{"what": "an intermediate with both the old and the new bonds", "enthalpy_over_the_free_reactants_at_298_K_kJ_mol": {"ωB97M-V": -113.6, "PW6B95-D3(BJ)": -121.4, "PBE0-D3(BJ)": -119.5, "r²SCAN-D4": -126.8, "range": "13.2 kJ/mol, 11% of their mean size", "signs": "agree"}, "entropy_at_298_K_J_mol_K": -138.9, "parting": ["Al–F 1.74 Å, order 0.74"], "forming": ["Al–Ge 2.76 Å, order 0.25", "Ge–F 2.09 Å, order 0.32"], "other_bonds_between_the_two": ["Al–H 1.73 Å, order 0.45"], "charge_on_the_first_reactants_atoms_e": -0.16}]}], "rates": {"°C": [100, 200, 300, 400], "log10_rate_constant_cm3_per_molecule_and_s": {"ωB97M-V": [-9.5, -9.5, -9.8, -10.2], "PW6B95-D3(BJ)": [-9.5, -9.4, -9.6, -9.9], "PBE0-D3(BJ)": [-9.5, -9.4, -9.4, -9.4], "r²SCAN-D4": [-9.5, -9.4, -9.4, -9.4], "CCSD(T)": [-9.5, -9.6, -10.1, -10.5], "range": [0.0, 0.2, 0.7, 1.1]}, "ωB97M-V_log10_chance_per_collision": [0.0, -0.1, -0.5, -0.9], "ωB97M-V_limited_at_300_°C_by": "a saddle", "ωB97M-V_tunnelling_factor_at_the_highest_saddle": [1.0, 1.0, 1.0, 1.0]}, "doubts": ["A single product has to lose its energy in collisions, so at a reactor's low pressure the rate can be far lower, or the product may fall apart in another way.", "Some of these results are doubtful; see the notes after them."], "notes_on_the_results": {"doubts": ["Its highest saddle lies below the free reactants in electronic energy, where transition-state theory overstates the rate."]}, "run_times": ["search over shapes, conformers and spins, with the learned potential OrbMol-v2, 3 runs (3 to 7 atoms): 9 to 20 s each on 4 vCPUs (AMD EPYC, Intel Xeon).", "ωB97X-D3(BJ) relaxations and vibrations, and single points in four functionals, in PySCF, 2 runs (3 to 4 atoms): 19 to 55 s each on 4 vCPUs (AMD EPYC).", "ωB97X-D3(BJ) relaxations and vibrations, and single points in four functionals, in PySCF, 2 runs (7 atoms): 300 to 392 s each on 8 vCPUs (AMD EPYC, Intel Xeon).", "search for a reaction's path, with the learned potential OrbMol-v2, 2 runs (7 atoms): 100 to 171 s each on 16 vCPUs (AMD EPYC).", "ωB97X-D3(BJ) single points along a path, in PySCF (7 atoms): 76 s on 8 vCPUs (AMD EPYC).", "ωB97X-D3(BJ) saddle search and vibrations, and single points in four functionals, in PySCF (7 atoms): 418 s on 8 vCPUs (AMD EPYC).", "ωB97X-D3(BJ) relaxation of a complex, its vibrations, and single points in four functionals, in PySCF (7 atoms): 302 s on 8 vCPUs (AMD EPYC).", "CCSD(T) in a triple-zeta basis, and MP2 in that and a quadruple-zeta one, in PySCF, 2 runs (7 atoms): 367 to 543 s each on 8 vCPUs (AMD EPYC, Intel Xeon).", "CCSD(T) in a triple-zeta basis, and MP2 in that and a quadruple-zeta one, in PySCF, 2 runs (3 to 4 atoms): 7 to 43 s each on 4 vCPUs (AMD EPYC).", "search for forms with a further donor on the metal, with the learned potential OrbMol-v2 (7 atoms): 33 s on 8 vCPUs (AMD EPYC)."]}